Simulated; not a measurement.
{"material": "Pm-3m ScPd₃(100) on F-43m InP(110)", "family": "metals on semiconductors and insulators", "design": {"substrate": "InP", "film": "ScPd3", "fit": 1}, "method": "One abrupt interface between two stoichiometric slabs in vacuum, at 0 K, with the film strained to the substrate. Each crystal was relaxed beforehand in r²SCAN+rVV10 in VASP. The learned potential PET-MAD ranked its faces and endings, and with D3 chose the arrangement, and but for a ferromagnet set the film's thinning and inner displacements and each slab's far face, which DFT holds as they are. r²SCAN+rVV10 in our DFT code (PAW, 480 eV, dipole correction) relaxed up to 6 Å on each side of the interface, and the same atoms of each slab alone, for up to three pairs of endings. The values are those of the pair with the highest work of separation less what its two cuts cost in the potential. Band edges are those of the unstrained bulk crystals in HSE06, plus any spin–orbit shift from r²SCAN in VASP, lined up by the atoms' potentials in each slab's middle, and followed to the interface along any field there.", "check_against_measurements": {"summary": "The barriers were compared with published measurements on 249 pairs, whatever face was measured and with a pair's two barriers related by its measured gap, and were 0.45 eV off for electrons and 0.53 for holes (root mean square), with the largest misses on wide gaps. Their differences between two substrates under one metal beat predicting none, though for electrons only narrowly without the gaps of over 5 eV, but those between two metals on one substrate didn't: they were 0.44 eV off against 0.38, though 70% of those measured at 0.2 eV or more had the right sign. The works were compared with those of 62 pairs, mostly from liquid drops on ceramics or glass and then raised by 28% (the median by which the solid metals' calculated surface energies exceed their liquids' measured surface tensions), and were 0.76 J/m² too high on average, most of all on nitrides, SiC and diamond, and their differences were worse than predicting none (1.04 against 0.54 J/m²). The dipole is unchecked. Where two metals' barriers were calculated to differ by 0.65 eV or more, the measured difference was typically a third of that, so a ranking of metals is the calculation's, and may not hold in real contacts. The 25 electron barriers that were calculated at 0.6 eV or less, with 1.5 eV or more for holes, were 0.5 eV too low on average. About a fifth of the library was added after this comparison: most of its magnets, ordered alloys and semimetals, every crystal of over 24 atoms, and those with Pr, Nd or a noble gas. Eleven electron barriers with those metals, seven of them Cr's, were then 0.77 eV off, or 0.43 without Cr on BN, which was 2.2 eV too low. Three more were stopped unfinished.", "properties": {"electron barrier": {"bar": "missed, with an error in a change of substrate of 0.63 eV, against a bar of 0.40 and 1.31 for predicting no change", "least_change_taken_as_resolved": "0.65 eV"}, "hole barrier": {"bar": "missed, with an error in a change of substrate of 0.80 eV, against a bar of 0.40 and 1.71 for predicting no change", "least_change_taken_as_resolved": "0.8 eV"}}, "failed": {"a barrier's change between two metals on one substrate": "an error of 0.44 eV, against a bar of 0.40 and 0.38 for predicting no change", "work of separation": "an error in a change of 1.04 J/m², against a bar of 0.45 and 0.54 for predicting no change"}}, "known_limit": "Against measurements of liquid metals on crystals with a gap, this method's works of separation did worse than predicting no change. They are those of ideal, clean faces, and can be many times the measured ones, above all on diamond, SiC and nitrides. Where a line on other endings gives only their values, their warnings weren't printed. Such an ending may have a field, charge in its bands, next to no gap or rearranged atoms, as about half of those in a test of junctions did. Our DFT code often warns that a k-mesh, which is shifted off Γ, lacks the crystal's symmetry. For 107 bulk crystals with that warning, the HSE06 gaps were within 0.1 eV of VASP's. Its effect on the slabs is untested.", "warnings": ["Nothing tests whether the two crystals would react, or whether this interface could be grown. Other faces, endings or oxygen contents can give very different values."], "caution": "Some of these results are doubtful; see the notes after them.", "substrate": {"formula": "InP", "space_group": "F-43m", "lattice_lengths_A": [5.886, 5.886, 5.886], "face": "(110)", "cells_in_the_ending": 1, "outer_planes_before_relaxing": "InP, InP at 2.1 Å", "hse06_gap_eV": 1.38, "spin_orbit_coupling_included": true, "bare_ionisation_energy_eV": 5.61, "bare_electron_affinity_eV": 4.23}, "film": {"formula": "ScPd3", "space_group": "Pm-3m", "lattice_lengths_A": [3.966, 3.966, 3.966], "face": "(100)", "cells_in_the_ending": 1, "outer_planes_before_relaxing": "Pd₂, ScPd at 2.0 Å", "bare_work_function_eV": 4.73}, "fit": "3 cells of ScPd₃(100) on 2 of InP(110), with [010] along [1-10], in 49.0 Å² and 80 atoms; the film is strained by +5.0% and −1.1% in the plane and −1.7% along its normal", "values": {"electron_barrier_eV": 0.29, "hole_barrier_eV": 1.09, "work_of_separation_J_per_m2": 2.46, "shortest_distance_across_A": 2.29, "interface_dipole_eV": 0.21}, "standard_errors": {}, "definitions": {"electron_barrier_eV": "The substrate's conduction edge less the Fermi level.", "hole_barrier_eV": "The Fermi level less the substrate's valence edge.", "work_of_separation_J_per_m2": "The energy to part the interface into two relaxed slabs, with the film still strained.", "shortest_distance_across_A": "The shortest distance between an atom of the substrate and one of the film.", "interface_dipole_eV": "How far joining raises the film's levels against the substrate's, from where a common vacuum level puts them."}, "search": ["the learned potential PET-MAD, with D3's dispersion, relaxed 32 placings of 2 pairs of endings, and has a work of separation of 2.38 J/m² for this one", "InP ends, before relaxing and in one cell of its face, in InP, InP at 2.1 Å", "ScPd₃ ends, before relaxing and in one cell of its face, in Pd₂, ScPd at 2.0 Å"], "other_endings": ["in the same DFT with ScPd₃ ending in ScPd, Pd₂ at 2.0 Å, which ranks 0.35 J/m² behind: electron barrier 0.25 eV, hole barrier 1.14 eV, dipole −0.42 eV and work of separation 2.13 J/m²"], "bonding": "shortest distance across 2.29 Å (Pd–P, the film's atom first); contacts within 1.17 times their covalent radii and 0.7 Å of both atoms' shortest: Pd–P 16.3 per nm² at 2.29–2.58 Å, Pd–In 16.3 per nm² at 2.55–3.01 Å", "structure": {"cell_A": [[4.162, 0.0, 0.0], [0.0, 11.772, 0.0], [0.0, 0.0, 46.08]], "symbols": "In P In P In P In P In P In P In P In P In P In P In P In P In P In P In P In P In P In P In P In P In P In P Sc Pd Pd Pd Sc Pd Pd Pd Sc Pd Pd Pd Sc Pd Pd Pd Sc Pd Pd Pd Sc Pd Pd Pd Sc Pd Pd Pd Sc Pd Pd Pd Sc Pd Pd Pd", "substrate_atoms": 44, "positions_from_the_learned_potential_A": [[4.16, 11.35, 7.47], [2.08, 4.23, 6.81], [2.08, 2.93, 9.03], [0.0, 1.47, 9.13], [0.0, 11.75, 11.22], [2.08, 4.38, 11.16], [2.08, 2.94, 13.27], [0.0, 1.47, 13.27], [0.0, 0.0, 15.35], [2.08, 4.41, 15.35], [2.08, 2.94, 17.43], [0.0, 1.47, 17.43], [0.0, 0.0, 19.51], [2.08, 4.41, 19.51], [2.08, 2.94, 21.59], [0.0, 1.47, 21.59], [4.16, 0.11, 23.7], [2.08, 4.28, 23.78], [2.08, 2.98, 26.05], [4.16, 1.46, 25.87], [0.0, 11.44, 27.74], [2.08, 4.51, 28.23], [4.16, 5.47, 7.47], [2.08, 10.12, 6.81], [2.08, 8.82, 9.03], [0.0, 7.35, 9.13], [0.0, 5.87, 11.22], [2.08, 10.27, 11.16], [2.08, 8.83, 13.27], [0.0, 7.36, 13.27], [0.0, 5.89, 15.35], [2.08, 10.3, 15.35], [2.08, 8.83, 17.43], [0.0, 7.36, 17.43], [0.0, 5.89, 19.51], [2.08, 10.3, 19.51], [2.08, 8.83, 21.59], [0.0, 7.36, 21.59], [4.16, 5.72, 23.54], [2.08, 10.42, 23.65], [2.08, 8.85, 25.61], [4.16, 7.41, 25.39], [4.16, 6.58, 27.68], [2.08, 8.97, 28.23], [0.0, 6.82, 39.25], [2.08, 4.86, 39.27], [0.0, 4.86, 37.39], [2.08, 6.82, 37.39], [4.16, 6.82, 35.4], [2.08, 4.86, 35.43], [0.0, 4.91, 33.47], [2.08, 6.84, 33.44], [0.0, 6.83, 31.49], [2.08, 4.9, 31.48], [4.16, 4.65, 29.47], [2.08, 6.81, 29.38], [0.0, 2.9, 39.25], [2.08, 0.93, 39.27], [0.0, 0.93, 37.39], [2.08, 2.9, 37.39], [4.16, 2.89, 35.4], [2.08, 0.94, 35.43], [0.0, 0.92, 33.53], [2.08, 2.93, 33.51], [0.0, 2.95, 31.67], [2.08, 0.9, 31.68], [0.0, 1.03, 29.92], [2.08, 2.72, 29.67], [0.0, 10.74, 39.25], [2.08, 8.78, 39.27], [0.0, 8.78, 37.39], [2.08, 10.74, 37.39], [4.16, 10.74, 35.4], [2.08, 8.78, 35.43], [0.0, 8.76, 33.44], [2.08, 10.68, 33.5], [0.0, 10.75, 31.58], [2.08, 8.78, 31.43], [4.16, 8.87, 29.38], [2.08, 10.93, 29.47]], "relaxed_positions_A": [[4.16, 11.35, 7.47], [2.08, 4.23, 6.81], [2.08, 2.93, 9.03], [0.0, 1.47, 9.13], [0.0, 11.75, 11.22], [2.08, 4.38, 11.16], [2.08, 2.94, 13.27], [0.0, 1.47, 13.27], [0.0, 0.0, 15.35], [2.08, 4.41, 15.35], [2.08, 2.94, 17.43], [0.0, 1.47, 17.43], [0.0, 0.0, 19.51], [2.08, 4.41, 19.51], [2.08, 2.94, 21.59], [0.0, 1.47, 21.59], [4.16, 0.11, 23.71], [2.08, 4.26, 23.79], [2.08, 2.96, 26.11], [4.16, 1.43, 25.9], [0.0, 11.4, 27.77], [2.08, 4.54, 28.23], [4.16, 5.47, 7.47], [2.08, 10.12, 6.81], [2.08, 8.82, 9.03], [0.0, 7.35, 9.13], [0.0, 5.87, 11.22], [2.08, 10.27, 11.16], [2.08, 8.83, 13.27], [0.0, 7.36, 13.27], [0.0, 5.89, 15.35], [2.08, 10.3, 15.35], [2.08, 8.83, 17.43], [0.0, 7.36, 17.43], [0.0, 5.89, 19.51], [2.08, 10.3, 19.51], [2.08, 8.83, 21.59], [0.0, 7.36, 21.59], [4.16, 5.69, 23.54], [2.08, 10.41, 23.64], [2.08, 8.83, 25.61], [4.16, 7.4, 25.39], [4.16, 6.6, 27.7], [2.08, 8.96, 28.21], [0.0, 6.84, 39.25], [2.08, 4.87, 39.27], [-0.0, 4.87, 37.39], [2.08, 6.83, 37.39], [4.16, 6.83, 35.4], [2.08, 4.87, 35.43], [0.0, 4.92, 33.47], [2.08, 6.85, 33.43], [-0.0, 6.84, 31.52], [2.08, 4.92, 31.49], [4.16, 4.7, 29.5], [2.08, 6.83, 29.42], [0.0, 2.91, 39.25], [2.08, 0.95, 39.27], [-0.0, 0.95, 37.39], [2.08, 2.91, 37.39], [4.16, 2.91, 35.4], [2.08, 0.95, 35.43], [0.0, 0.94, 33.52], [2.08, 2.94, 33.49], [-0.0, 2.95, 31.67], [2.08, 0.91, 31.64], [-0.0, 1.04, 29.89], [2.08, 2.77, 29.68], [0.0, 10.76, 39.25], [2.08, 8.8, 39.27], [-0.0, 8.8, 37.39], [2.08, 10.76, 37.39], [4.16, 10.76, 35.4], [2.08, 8.8, 35.43], [0.0, 8.77, 33.44], [2.08, 10.71, 33.49], [-0.0, 10.77, 31.6], [2.08, 8.8, 31.45], [4.16, 8.88, 29.41], [2.08, 10.89, 29.48]], "largest_force_eV_per_A": 0.008}, "notes_on_the_results": {"warnings": ["The interface has rearranged, moving an atom of P in InP by 1.4 Å. The work includes that, and another search could end elsewhere."]}, "run_times": ["structure search with the learned potential PET-MAD and D3 (80 atoms): 187 s on 16 vCPUs (AMD EPYC).", "r²SCAN+rVV10 potentials and edges of a bulk crystal in our DFT code (2 atoms): 13 s on 16 vCPUs (Intel Xeon).", "HSE06 band edges of a bulk crystal in our DFT code (2 atoms): 19 s on 16 vCPUs (Intel Xeon).", "r²SCAN+rVV10 relaxation of a slab in our DFT code, 5 runs (36 to 80 atoms): 36 to 217 s each on 16 vCPUs (AMD EPYC).", "r²SCAN+rVV10 single point of a slab in our DFT code, 5 runs (36 to 80 atoms): 30 to 223 s each on 16 vCPUs (AMD EPYC, Intel Xeon)."]}